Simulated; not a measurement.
{"formula": "Y2(CN2)NI", "space_group": "Cmmm", "property": "effective masses", "method": {"name": "r²SCAN without spin–orbit coupling or phonons, as the bare bands' conductivity masses, averaged over each edge's carriers at 300 K", "program": "The DFT code and BoltzTraP2 26.3.1", "known_error": "In our tests against HSE06 with spin–orbit coupling, r²SCAN's mean masses were 8% off for the electrons of 12 semiconductors and 13% off for the holes of nine, which were mostly too light."}, "notes": ["A carrier's mass is the harmonic mean over directions.", "The distance to the next band is the least at one k-point, among the states within 0.1 eV of the edge.", "Coordinates of k are in the reciprocal axes of the conventional cell.", "The remaining notes are on the crystal's structure and ground state.", "The gap in r²SCAN is typically 20 to 30% too narrow, by our tests."], "values": {"electron_mass_mₑ": 0.68, "electron_masses_by_direction_mₑ": {"along b": 0.44, "along c": 0.73, "along a": 1.3}, "electron_density_of_states_mass_mₑ": 0.72, "effective_density_of_conduction_states_at_300_K_per_cm3": 1.5e+19, "conduction_bottom_at": "zone-boundary point k = (0, 1, 0)", "distance_to_the_next_conduction_band_eV": 1.13, "hole_mass_mₑ": 1.5, "hole_masses_by_direction_mₑ": {"along c": 0.69, "along a": 3.3, "along b": 4.2}, "hole_density_of_states_mass_mₑ": 1.8, "effective_density_of_valence_states_at_300_K_per_cm3": 6.3e+19, "valence_top_at": "zone-boundary point k = (0, 0, 0.5)", "distance_to_the_next_valence_band_eV": 0.48}, "structure": {"cell": {"a": 9.369, "b": 13.372, "c": 3.804}, "sites": [["Y", "4g", 0.2278, 0, 0], ["Y", "4j", 0, 0.3702, 0.5], ["C", "4e", 0.25, 0.25, 0], ["N", "4h", 0.3487, 0, 0.5], ["N", "8p", 0.1708, 0.3234, 0], ["I", "4j", 0, 0.1307, 0.5]], "relaxed_in": "r²SCAN", "starting_structure": "a guess, made by putting other elements into a structure that a learned potential had relaxed, and scaling its cell"}, "ground_state": {"method": "r²SCAN", "program": "dft", "energy_above_hull_meV_per_atom": 5, "magnetic_order": "none"}, "run_times": {"this_property": ["r²SCAN single point with band energies (14 atoms, 40 k-points, bands at 48 k-points): 12 s on 4 vCPUs (Intel Xeon).", "r²SCAN single point with band energies, 4 runs (14 atoms, 40 k-points): from 5 s (bands at 255 k-points) to 19 s (bands at 320 k-points) on 16 vCPUs, summing to 56 s.", "BoltzTraP2, band interpolation and Boltzmann transport (14 atoms, 2 bands, 479 irreducible k-points): 4 s on 4 vCPUs (Intel Xeon).", "Together these used 16 vCPU-minutes."]}}